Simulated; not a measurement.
{"material": "P6/mmm YSi₂(10-10) on Pbca ZnSb(100)", "family": "metals on semiconductors and insulators", "design": {"substrate": "ZnSb", "film": "YSi2 P6/mmm", "fit": 1}, "method": "One abrupt interface between two stoichiometric slabs in vacuum, at 0 K, with the film strained to the substrate. Indices are on the axes of each space group's standard setting. Each crystal was relaxed beforehand in r²SCAN+rVV10 in VASP. The learned potential PET-MAD ranked its faces and endings, and with D3 chose the arrangement, and but for magnetic metals and some other magnets set the film's thinning and inner displacements and each slab's far face, which DFT holds as they are. r²SCAN+rVV10 in our DFT code (PAW, 480 eV, dipole correction) relaxed up to 6 Å on each side of the interface, and the same atoms of each slab alone, for up to three pairs of endings. The values are those of the pair with the highest work of separation less the cost of its two cuts, which is the potential's less what the bare slabs gain in DFT. Band edges are those of the unstrained bulk crystals in HSE06, plus any spin–orbit shift, lined up by the atoms' potentials in each slab's middle, and followed to the interface along any field there. The spin–orbit shifts of ZnSb are from r²SCAN in VASP.", "check_against_measurements": {"summary": "The barriers were compared with published measurements on 249 pairs, whatever face was measured and with a pair's two barriers related by its measured gap, and were 0.45 eV off for electrons and 0.53 for holes (root mean square), with the largest misses on wide gaps. Their differences between two substrates under one metal beat predicting none, though for electrons only narrowly without the gaps of over 5 eV, but those between two metals on one substrate didn't: they were 0.44 eV off against 0.38, though 70% of those measured at 0.2 eV or more had the right sign. The works were compared with those of 62 pairs, mostly from liquid drops on ceramics or glass and then raised by 28% (the median by which the solid metals' calculated surface energies exceed their liquids' measured surface tensions), and were 0.76 J/m² too high on average, most of all on nitrides, SiC and diamond, and their differences were worse than predicting none (1.04 against 0.54 J/m²). The dipole is unchecked. Where two metals' barriers were calculated to differ by 0.65 eV or more, the measured difference was typically a third of that, so a ranking of metals is the calculation's, and may not hold in real contacts. The 25 electron barriers that were calculated at 0.6 eV or less, with 1.5 eV or more for holes, were 0.5 eV too low on average. About a fifth of the library was added after this comparison: most of its magnets, ordered alloys and semimetals, every crystal of over 24 atoms, and those with Pr, Nd or a noble gas. Eleven electron barriers with those metals, seven of them Cr's, were then 0.77 eV off, or 0.43 without Cr on BN, which was 2.2 eV too low. Three more were stopped unfinished.", "properties": {"electron barrier": {"bar": "missed, with an error in a change of substrate of 0.63 eV, against a bar of 0.40 and 1.31 for predicting no change", "least_change_taken_as_resolved": "0.65 eV"}, "hole barrier": {"bar": "missed, with an error in a change of substrate of 0.80 eV, against a bar of 0.40 and 1.71 for predicting no change", "least_change_taken_as_resolved": "0.8 eV"}}, "failed": {"a barrier's change between two metals on one substrate": "an error of 0.44 eV, against a bar of 0.40 and 0.38 for predicting no change", "work of separation": "an error in a change of 1.04 J/m², against a bar of 0.45 and 0.54 for predicting no change"}}, "known_limit": "Against measurements of liquid metals on crystals with a gap, this method's works of separation did worse than predicting no change. They are those of ideal, clean faces, and can be many times the measured ones, above all on diamond, SiC and nitrides.", "warnings": ["Nothing tests how far the two crystals would react in time, or whether this interface could be grown. Other faces, endings or oxygen contents can give very different values."], "caution": "Some of these results are doubtful; see the notes after them.", "substrate": {"formula": "ZnSb", "space_group": "Pbca", "lattice_lengths_A": [6.194, 7.691, 8.097], "face": "(100)", "cells_in_the_ending": 1, "outer_planes_before_relaxing": "Sb₂, Zn₂ at 0.6 Å, Zn₂ at 1.1 Å, Sb₂ at 1.8 Å", "on_the_relaxed_bare_face": "each element's outermost atom lies at a depth of 0.0 Å for Sb and 1.3 Å for Zn", "hse06_gap_eV": 0.57, "r2scan_rvv10_gap_without_spin_orbit_coupling_eV": 0.43, "spin_orbit_coupling_included": true, "bare_ionisation_energy_eV": 4.74, "bare_electron_affinity_eV": 4.16}, "film": {"formula": "YSi2", "space_group": "P6/mmm", "lattice_lengths_A": [4.067, 4.067, 3.975], "face": "(10-10)", "cells_in_the_ending": 1, "outer_planes_before_relaxing": "Si, Y at 1.2 Å, Si at 2.3 Å", "on_the_relaxed_bare_face": "each element's outermost atom lies at a depth of 0.0 Å for Si and 1.1 Å for Y", "note": "The lattice lengths are the unstrained crystal's, and the bare levels the strained film's.", "bare_work_function_eV": 4.5}, "fit": "4 cells of YSi₂(10-10) on 1 of ZnSb(100), with [0001] along [010], in 62.3 Å² and 112 atoms; the film is strained by −0.4% and −3.3% in the plane and +1.7% along its normal", "values": {"electron_barrier_eV": 0.55, "hole_barrier_eV": 0.03, "work_of_separation_J_per_m2": 0.93, "shortest_distance_across_A": 2.41, "interface_dipole_eV": -0.21}, "standard_errors": {"electron_barrier_eV": 0.2, "hole_barrier_eV": 0.2, "interface_dipole_eV": 0.2}, "definitions": {"electron_barrier_eV": "The substrate's conduction edge less the Fermi level.", "hole_barrier_eV": "The Fermi level less the substrate's valence edge.", "work_of_separation_J_per_m2": "The energy to part the interface into two relaxed slabs, with the film still strained.", "shortest_distance_across_A": "The shortest distance between an atom of the substrate and one of the film.", "interface_dipole_eV": "How far joining raises the film's levels against the substrate's, from where a common vacuum level puts them.", "standard_errors": "Rough allowances for tied endings, a field in a slab, charge in r²SCAN's bands or a semimetal's gap on the k-mesh. They aren't statistical, and leave out the method's own error."}, "search": ["the learned potential PET-MAD, with D3's dispersion, relaxed 32 placings, and has a work of separation of 0.98 J/m² for this one", "ZnSb ends, before relaxing and in one cell of its face, in Sb₂, Zn₂ at 0.6 Å, Zn₂ at 1.1 Å, Sb₂ at 1.8 Å", "YSi₂ ends, before relaxing and in one cell of its face, in Si, Y at 1.2 Å, Si at 2.3 Å"], "other_endings": [], "bonding": "shortest distance across 2.41 Å (Si–Zn, the film's atom first); contacts within 1.17 times their covalent radii and 0.7 Å of both atoms' shortest: Si–Zn 8.0 per nm² at 2.41–2.63 Å, Si–Sb 3.2 per nm² at 2.59–2.85 Å, Y–Sb 3.2 per nm² at 3.34–3.41 Å", "structure": {"cell_A": [[7.692, 0.0, 0.0], [0.0, 8.097, 0.0], [0.0, 0.0, 51.2]], "symbols": "Sb Sb Zn Zn Zn Zn Sb Sb Sb Sb Zn Zn Zn Zn Sb Sb Sb Sb Zn Zn Zn Zn Sb Sb Sb Sb Zn Zn Zn Zn Sb Sb Sb Sb Zn Zn Zn Zn Sb Sb Sb Sb Zn Zn Zn Zn Sb Sb Sb Sb Zn Zn Zn Zn Sb Sb Sb Sb Zn Zn Zn Zn Sb Sb Si Y Si Si Y Si Si Y Si Si Y Si Si Y Si Si Y Si Si Y Si Si Y Si Si Y Si Si Y Si Si Y Si Si Y Si Si Y Si Si Y Si Si Y Si Si Y Si", "substrate_atoms": 64, "positions_from_the_learned_potential_A": [[4.52, 4.88, 6.53], [7.01, 0.85, 6.54], [0.89, 2.4, 7.86], [2.95, 6.44, 7.85], [6.51, 5.24, 8.19], [5.02, 1.19, 8.2], [3.3, 3.21, 8.5], [0.54, 7.26, 8.49], [4.5, 7.26, 9.93], [7.04, 3.21, 9.93], [0.8, 1.01, 10.59], [3.04, 5.05, 10.59], [6.89, 7.06, 11.04], [4.65, 3.01, 11.05], [3.21, 0.89, 11.7], [0.64, 4.93, 11.7], [4.49, 4.93, 13.04], [7.05, 0.89, 13.04], [0.81, 3.02, 13.68], [3.04, 7.07, 13.68], [6.88, 5.07, 14.16], [4.65, 1.02, 14.16], [3.21, 3.16, 14.8], [0.64, 7.21, 14.8], [4.49, 7.21, 16.13], [7.05, 3.16, 16.13], [0.81, 1.02, 16.77], [3.04, 5.07, 16.77], [6.88, 7.07, 17.26], [4.65, 3.02, 17.26], [3.21, 0.89, 17.9], [0.64, 4.93, 17.9], [4.49, 4.93, 19.23], [7.05, 0.89, 19.23], [0.81, 3.02, 19.87], [3.04, 7.07, 19.87], [6.88, 5.07, 20.35], [4.65, 1.02, 20.35], [3.21, 3.16, 20.99], [0.64, 7.21, 20.99], [4.49, 7.21, 22.33], [7.05, 3.16, 22.33], [0.81, 1.02, 22.97], [3.04, 5.07, 22.97], [6.88, 7.07, 23.45], [4.65, 3.02, 23.45], [3.21, 0.89, 24.09], [0.64, 4.93, 24.09], [4.46, 4.94, 25.39], [7.08, 0.84, 25.44], [0.81, 3.0, 26.0], [2.96, 7.06, 26.03], [6.86, 5.09, 26.49], [4.68, 1.0, 26.51], [3.18, 3.14, 27.15], [0.62, 7.16, 27.26], [4.51, 7.17, 28.51], [6.97, 3.16, 28.44], [0.62, 0.98, 29.13], [2.92, 5.13, 28.91], [6.61, 6.84, 30.07], [4.7, 3.36, 29.75], [3.27, 1.1, 30.03], [0.63, 4.8, 30.34], [5.87, 2.67, 44.67], [3.95, 4.7, 43.57], [5.87, 6.72, 42.38], [5.87, 4.7, 41.16], [3.95, 6.72, 39.95], [5.87, 4.7, 38.83], [5.87, 2.68, 37.62], [3.96, 4.7, 36.5], [5.86, 6.85, 35.25], [5.84, 4.7, 34.17], [4.0, 6.9, 32.98], [5.69, 4.75, 31.82], [5.87, 6.72, 44.67], [3.95, 0.65, 43.57], [5.87, 2.67, 42.38], [5.87, 0.65, 41.16], [3.95, 2.68, 39.95], [5.87, 0.65, 38.83], [5.87, 6.72, 37.62], [3.94, 0.66, 36.52], [5.89, 2.55, 35.23], [6.1, 0.66, 33.64], [4.01, 2.5, 32.98], [7.03, 0.75, 31.34], [2.03, 2.67, 44.67], [0.11, 4.7, 43.57], [2.03, 6.72, 42.38], [2.03, 4.7, 41.16], [0.1, 6.72, 39.95], [2.03, 4.7, 38.83], [2.03, 2.68, 37.62], [0.08, 4.7, 36.48], [2.05, 6.62, 35.27], [2.26, 4.71, 33.77], [0.13, 6.52, 33.06], [3.3, 4.72, 31.31], [2.03, 6.72, 44.67], [0.11, 0.65, 43.57], [2.03, 2.67, 42.38], [2.03, 0.65, 41.16], [0.1, 2.68, 39.95], [2.03, 0.65, 38.83], [2.03, 6.72, 37.62], [0.11, 0.65, 36.48], [2.05, 2.8, 35.26], [2.07, 0.66, 34.23], [0.17, 2.9, 33.0], [1.66, 0.56, 31.94]], "relaxed_positions_A": [[4.52, 4.88, 6.53], [7.01, 0.85, 6.54], [0.89, 2.4, 7.86], [2.95, 6.44, 7.85], [6.51, 5.24, 8.19], [5.02, 1.19, 8.2], [3.3, 3.21, 8.5], [0.54, 7.26, 8.49], [4.5, 7.26, 9.93], [7.04, 3.21, 9.93], [0.8, 1.01, 10.59], [3.04, 5.05, 10.59], [6.89, 7.06, 11.04], [4.65, 3.01, 11.05], [3.21, 0.89, 11.7], [0.64, 4.93, 11.7], [4.49, 4.93, 13.04], [7.05, 0.89, 13.04], [0.81, 3.02, 13.68], [3.04, 7.07, 13.68], [6.88, 5.07, 14.16], [4.65, 1.02, 14.16], [3.21, 3.16, 14.8], [0.64, 7.21, 14.8], [4.49, 7.21, 16.13], [7.05, 3.16, 16.13], [0.81, 1.02, 16.77], [3.04, 5.07, 16.77], [6.88, 7.07, 17.26], [4.65, 3.02, 17.26], [3.21, 0.89, 17.9], [0.64, 4.93, 17.9], [4.49, 4.93, 19.23], [7.05, 0.89, 19.23], [0.81, 3.02, 19.87], [3.04, 7.07, 19.87], [6.88, 5.07, 20.35], [4.65, 1.02, 20.35], [3.21, 3.16, 20.99], [0.64, 7.21, 20.99], [4.49, 7.21, 22.33], [7.05, 3.16, 22.33], [0.81, 1.02, 22.97], [3.04, 5.07, 22.97], [6.88, 7.07, 23.45], [4.65, 3.02, 23.45], [3.21, 0.89, 24.09], [0.64, 4.93, 24.09], [4.49, 4.93, 25.39], [7.06, 0.85, 25.44], [0.83, 2.99, 25.99], [3.1, 7.07, 26.07], [6.89, 5.04, 26.51], [4.67, 1.03, 26.58], [3.18, 3.17, 27.13], [0.69, 7.15, 27.15], [4.6, 7.18, 28.53], [6.97, 3.2, 28.51], [0.77, 1.06, 28.95], [3.12, 5.05, 28.99], [7.04, 6.98, 29.64], [4.81, 3.28, 30.01], [3.29, 1.11, 29.99], [0.62, 4.77, 30.47], [5.81, 2.65, 44.85], [3.88, 4.68, 43.75], [5.81, 6.7, 42.56], [5.81, 4.68, 41.34], [3.88, 6.71, 40.13], [5.81, 4.68, 39.01], [5.81, 2.66, 37.8], [3.87, 4.67, 36.73], [5.83, 6.85, 35.43], [5.79, 4.65, 34.37], [3.9, 6.74, 33.29], [5.66, 4.73, 32.04], [5.81, 6.7, 44.85], [3.88, 0.63, 43.75], [5.81, 2.66, 42.56], [5.81, 0.63, 41.34], [3.88, 2.66, 40.13], [5.81, 0.63, 39.01], [5.81, 6.71, 37.8], [3.85, 0.64, 36.71], [5.83, 2.43, 35.39], [5.9, 0.64, 32.98], [3.88, 2.58, 33.25], [7.35, 0.72, 31.18], [1.96, 2.65, 44.85], [0.04, 4.68, 43.75], [1.96, 6.7, 42.56], [1.96, 4.68, 41.34], [0.04, 6.71, 40.13], [1.96, 4.68, 39.01], [1.96, 2.66, 37.8], [0.03, 4.68, 36.69], [1.95, 6.64, 35.5], [2.02, 4.68, 34.18], [0.06, 6.59, 33.21], [3.33, 4.72, 31.37], [1.96, 6.7, 44.85], [0.04, 0.63, 43.75], [1.96, 2.66, 42.56], [1.96, 0.63, 41.34], [0.04, 2.66, 40.13], [1.96, 0.63, 39.01], [1.96, 6.71, 37.8], [0.06, 0.63, 36.74], [1.95, 2.73, 35.49], [1.95, 0.64, 34.36], [0.09, 2.78, 33.18], [1.82, 0.54, 32.04]], "largest_force_eV_per_A": 0.048}, "notes_on_the_results": {"warnings": ["The Fermi level has reached r²SCAN's own valence band, whose carriers hold it back, so the barriers are less sure. The edges are read just behind the relaxed atoms.", "The joined cell has rearranged, moving an atom of Si in YSi₂ by 1.7 Å, and another search could end elsewhere.", "The comparison with measurements had no search of the whole zone, and took every spin–orbit shift from r²SCAN, so it doesn't test how the edges of ZnSb are found here."]}, "run_times": ["structure search with the learned potential PET-MAD and D3 (112 atoms): 188 s on 16 vCPUs (AMD EPYC).", "r²SCAN+rVV10 potentials and edges of a bulk crystal in our DFT code (16 atoms): 7 s on 16 vCPUs (AMD EPYC).", "HSE06 band edges of a bulk crystal in our DFT code (16 atoms): 23 s on 16 vCPUs (AMD EPYC).", "r²SCAN+rVV10 relaxation of a slab in our DFT code, 3 runs (48 to 112 atoms): 39 to 296 s each on 16 vCPUs (AMD EPYC, Intel Xeon).", "r²SCAN+rVV10 single point of a slab in our DFT code, 3 runs (48 to 112 atoms): 36 to 215 s each on 16 vCPUs (AMD EPYC, Intel Xeon).", "HSE06 band edges of ZnSb, at listed points and over the zone, in our DFT code (16 atoms): 21 s on 16 vCPUs (AMD EPYC)."]}